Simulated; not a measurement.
{"step": "CH2CCH* → CHCCH* + H*", "face": "Rh(100)", "method": "r²SCAN+rVV10 single points in two plane-wave PAW programs, our DFT code and VASP 6.6.1 (at 600 eV, mostly on its GW or hard potentials, with real-space projectors and from a rough start in RPBE), on a saddle and the minima on its two sides, as rev-vdW-DF2 made them from a learned potential's path. They share the slab of 80 atoms, the k-mesh and the smearing. Both values are without spin, so that they can be compared. rev-vdW-DF2 found no moment at the saddle, though r²SCAN may have a lower, magnetic state. The minima needn't be the lowest states of the reactants and products, and a star marks what is adsorbed. This tests the programs, and says nothing of the functional's own error.", "bonded": {"before": "C to 2 Rh (×2); C to 1 Rh", "top": "C to 2 Rh (×3); H to 2 Rh", "after": "C to 2 Rh (×3); H to 3 Rh"}, "top_above_the_minimum_before_it_eV": {"our DFT code": 0.793, "VASP": 0.793, "difference": "0.000 eV, 0.0% of their mean size"}, "top_above_the_minimum_after_it_eV": {"our DFT code": 0.585, "VASP": 0.585, "difference": "0.000 eV, 0.0% of their mean size"}, "run_times": ["r²SCAN+rVV10 single point on a slab in our DFT code, with a search for lower electronic states, 3 runs (86 atoms): 153 to 235 s each on 16 vCPUs (AMD EPYC)."]}